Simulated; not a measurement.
{"material": "Pnma NaMgF₃(101) on R-3m KLaO₂(10-14)", "family": "junctions of semiconductors and insulators", "design": {"substrate": "KLaO2", "film": "NaMgF3", "fit": 1}, "method": "One abrupt interface between two stoichiometric slabs in vacuum, at 0 K, with the film strained to the substrate. Indices are on the axes of each space group's standard setting. Each crystal was relaxed beforehand in r²SCAN+rVV10 in VASP. The learned potential PET-MAD ranked its faces and endings, and with D3 chose the arrangement, and but for magnetic metals and some other magnets set the film's thinning and inner displacements and each slab's far face, which DFT holds as they are. r²SCAN+rVV10 in our DFT code (PAW, 480 eV, dipole correction) relaxed up to 6 Å on each side of the interface, and the same atoms of each slab alone, for up to three pairs of endings. The values are those of the pair with the highest work of separation less the cost of its two cuts, which is the potential's less what the bare slabs gain in DFT. Band edges are those of the unstrained bulk crystals in HSE06, plus any spin–orbit shift from r²SCAN in VASP, lined up by the atoms' potentials in each slab's middle, and followed to the interface along any field there.", "check_against_measurements": {"summary": "The valence offsets were compared with published measurements on 103 pairs, whatever face was measured, and the conduction offsets on 40, many of them derived from measured gaps. They were 0.91 and 0.93 eV off (root mean square). Half of the valence offsets were within 0.38 eV, but 19 missed by over 1 eV, and the worst by 3.9 eV. Sorted afterwards, those with a face that is said to be made neutral by a partly filled plane, or with a warning of a field, did no better than predicting no change, and those with a gap of over 6 eV were about 1.2 eV off. The work and the dipole are unchecked. About a fifth of the library was added after this comparison: most of its magnets, ordered alloys and semimetals, every crystal of over 24 atoms, and those with Pr, Nd or a noble gas.", "properties": {"valence offset": {"bar": "missed, with a mean error in a change of 0.92 eV, against a bar of 0.35 and 1.76 for predicting no change", "least_change_taken_as_resolved": "0.95 eV"}, "conduction offset": {"bar": "missed, with a mean error in a change of 0.70 eV, against a bar of 0.35 and 1.42 for predicting no change", "least_change_taken_as_resolved": "0.95 eV"}}}, "known_limit": "Our DFT code often warns that a k-mesh, which is shifted off Γ, lacks the crystal's symmetry. For 107 bulk crystals with that warning, the HSE06 gaps were within 0.1 eV of VASP's. Its effect on the slabs is untested.", "warnings": ["Nothing tests how far the two crystals would react in time, or whether this interface could be grown. Other faces, endings or oxygen contents can give very different values."], "substrate": {"formula": "KLaO2", "space_group": "R-3m", "lattice_lengths_A": [3.703, 3.703, 18.497], "face": "(10-14)", "cells_in_the_ending": 1, "outer_planes_before_relaxing": "KLaO, O at 0.4 Å, KLaO at 2.8 Å", "on_the_relaxed_bare_face": "each element's outermost atom lies at a depth of 0.0 Å for K, 0.1 Å for O and 0.1 Å for La", "hse06_gap_eV": 5.13, "r2scan_rvv10_gap_without_spin_orbit_coupling_eV": 4.18, "spin_orbit_coupling_included": true, "bare_ionisation_energy_eV": 4.74, "bare_electron_affinity_eV": -0.39}, "film": {"formula": "NaMgF3", "space_group": "Pnma", "lattice_lengths_A": [5.442, 7.553, 5.269], "face": "(101)", "cells_in_the_ending": 1, "outer_planes_before_relaxing": "F₄, Mg₄F at 0.5 Å, F₃ at 0.9 Å, Na₂F₄ at 2.3 Å", "on_the_relaxed_bare_face": "each element's outermost atom lies at a depth of 0.0 Å for F, 0.7 Å for Mg and 2.2 Å for Na", "note": "The lattice lengths are the unstrained crystal's, and the bare levels the strained film's.", "hse06_gap_eV": 9.61, "r2scan_rvv10_gap_without_spin_orbit_coupling_eV": 8.16, "spin_orbit_coupling_included": false, "bare_ionisation_energy_eV": 9.81, "bare_electron_affinity_eV": 0.2}, "fit": "1 cell of NaMgF₃(101) on 2 of KLaO₂(10-14), with [010] along [1-210], in 55.6 Å² and 156 atoms; the film is strained by −0.9% and −1.9% in the plane and +1.1% along its normal", "values": {"valence_offset_eV": -3.36, "conduction_offset_eV": 1.12, "work_of_separation_J_per_m2": 1.62, "shortest_distance_across_A": 2.07, "interface_dipole_eV": 1.71, "alignment": "straddling (type I), with the lower conduction edge in KLaO₂ and the higher valence edge in KLaO₂"}, "standard_errors": {}, "definitions": {"valence_offset_eV": "The film's valence edge less the substrate's.", "conduction_offset_eV": "The film's conduction edge less the substrate's.", "work_of_separation_J_per_m2": "The energy to part the interface into two relaxed slabs, with the film still strained.", "shortest_distance_across_A": "The shortest distance between an atom of the substrate and one of the film.", "interface_dipole_eV": "How far joining raises the film's levels against the substrate's, from where a common vacuum level puts them."}, "search": ["the learned potential PET-MAD, with D3's dispersion, relaxed 32 placings of 2 pairs of endings, and has a work of separation of 1.71 J/m² for this one", "KLaO₂ ends, before relaxing and in one cell of its face, in KLaO, O at 0.4 Å, KLaO at 2.8 Å", "NaMgF₃ ends, before relaxing and in one cell of its face, in F₄, Mg₄F at 0.5 Å, F₃ at 0.9 Å, Na₂F₄ at 2.3 Å"], "other_endings": ["in the same DFT with NaMgF₃ ending in Na₂F₄, Na₂ at 0.5 Å, F₄ at 1.8 Å, Mg₄F at 2.2 Å, which ranks 0.63 J/m² behind: valence offset −3.72 eV, conduction offset +0.76 eV, dipole +0.30 eV and work of separation 0.98 J/m², with a bare ionisation energy of 8.76 eV for NaMgF₃ and Na–O nearest across (its joined cell's furthest atom, of Na, moved 0.23 Å)"], "bonding": "shortest distance across 2.07 Å (Mg–O, the film's atom first); contacts within 1.17 times their covalent radii and 0.7 Å of both atoms' shortest: Mg–O 7.2 per nm² at 2.07–2.15 Å, F–La 9.0 per nm² at 2.50–2.75 Å, F–K 10.8 per nm² at 2.50–3.01 Å", "structure": {"cell_A": [[7.407, 0.0, 0.0], [0.0, 7.503, 0.0], [0.0, 0.0, 50.4]], "symbols": "O K La O O K La O O K La O O K La O O K La O O K La O O K La O O K La O O K La O O K La O O K La O O K La O O K La O O K La O Na Na F F F F Na Na F F F F Mg Mg Mg Mg F F F F Na Na F F F F Na Na F F F F Mg Mg Mg Mg F F F F Na Na F F F F Na Na F F F F Mg Mg Mg Mg F F F F Na Na F F F F Na Na F F F F Mg Mg Mg Mg F F F F Na Na F F F F Na Na F F F F Mg Mg Mg Mg F F F F", "substrate_atoms": 56, "positions_from_the_learned_potential_A": [[1.85, 6.31, 7.63], [3.71, 4.12, 7.53], [3.7, 0.26, 7.69], [1.85, 1.93, 7.88], [0.0, 0.55, 10.03], [1.85, 5.88, 10.29], [1.85, 2.17, 10.23], [3.7, 3.74, 10.47], [1.85, 2.35, 12.71], [3.7, 0.19, 12.9], [3.7, 3.94, 12.9], [1.85, 5.54, 13.1], [0.0, 4.18, 15.34], [1.85, 2.02, 15.54], [1.85, 5.77, 15.54], [3.7, 7.37, 15.73], [1.85, 6.01, 17.98], [3.7, 3.85, 18.17], [3.7, 0.1, 18.17], [1.85, 1.69, 18.37], [0.0, 0.3, 20.59], [1.83, 5.62, 20.78], [1.85, 1.89, 20.83], [3.71, 3.49, 20.98], [1.93, 2.11, 23.26], [0.0, 7.35, 23.37], [7.4, 3.7, 23.48], [1.79, 5.24, 23.43], [5.55, 6.31, 7.63], [0.0, 4.12, 7.53], [7.41, 0.26, 7.69], [5.55, 1.93, 7.88], [3.71, 0.55, 10.03], [5.56, 5.88, 10.29], [5.55, 2.17, 10.23], [7.41, 3.74, 10.47], [5.55, 2.35, 12.71], [7.41, 0.19, 12.9], [7.41, 3.94, 12.9], [5.55, 5.54, 13.1], [3.7, 4.18, 15.34], [5.55, 2.02, 15.54], [5.55, 5.77, 15.54], [7.41, 7.37, 15.73], [5.55, 6.01, 17.98], [7.41, 3.85, 18.17], [7.41, 0.1, 18.17], [5.55, 1.69, 18.37], [3.7, 0.3, 20.57], [5.6, 5.62, 20.78], [5.55, 1.89, 20.83], [0.0, 3.44, 21.05], [5.48, 2.11, 23.26], [3.71, 7.38, 23.25], [3.7, 3.77, 23.37], [5.62, 5.24, 23.43], [7.41, 6.84, 42.87], [7.41, 2.64, 42.8], [2.14, 5.36, 42.79], [5.26, 5.36, 42.79], [1.52, 0.99, 42.8], [5.88, 0.99, 42.8], [3.7, 3.64, 42.58], [3.71, 7.08, 42.56], [3.7, 1.69, 41.43], [1.45, 3.25, 41.22], [5.96, 3.25, 41.22], [7.41, 5.64, 41.04], [5.53, 1.37, 40.88], [5.56, 5.13, 40.84], [1.85, 5.13, 40.85], [1.88, 1.36, 40.88], [3.7, 4.62, 40.57], [2.28, 7.0, 40.5], [5.12, 7.0, 40.51], [7.4, 1.1, 40.41], [0.0, 3.12, 39.19], [0.0, 6.8, 39.06], [2.22, 1.78, 38.95], [5.19, 1.78, 38.95], [1.48, 4.82, 38.91], [5.92, 4.82, 38.91], [3.7, 7.33, 38.78], [3.7, 3.48, 38.65], [3.7, 5.5, 37.51], [1.46, 7.12, 37.38], [5.95, 7.12, 37.38], [0.0, 2.0, 37.26], [5.56, 5.24, 37.01], [5.56, 1.49, 37.01], [1.85, 1.49, 37.01], [1.85, 5.24, 37.01], [3.7, 0.98, 36.76], [2.25, 3.36, 36.64], [5.16, 3.36, 36.64], [0.0, 4.98, 36.5], [0.0, 7.0, 35.35], [0.0, 3.15, 35.25], [2.22, 5.67, 35.11], [5.19, 5.67, 35.11], [1.48, 1.19, 35.08], [5.93, 1.18, 35.08], [3.7, 3.71, 34.94], [3.71, 7.35, 34.84], [3.7, 1.87, 33.69], [1.46, 3.49, 33.56], [5.95, 3.49, 33.56], [0.0, 5.87, 33.43], [5.56, 1.61, 33.18], [5.56, 5.36, 33.18], [1.85, 5.36, 33.18], [1.85, 1.61, 33.18], [3.7, 4.86, 32.94], [2.25, 7.24, 32.81], [5.16, 7.24, 32.81], [0.0, 1.35, 32.68], [0.0, 3.37, 31.53], [0.0, 7.02, 31.42], [2.22, 2.04, 31.28], [5.19, 2.04, 31.28], [1.48, 5.06, 31.26], [5.93, 5.06, 31.26], [3.7, 0.08, 31.12], [3.71, 3.72, 31.01], [3.7, 5.77, 29.81], [1.43, 7.37, 29.68], [5.97, 7.37, 29.68], [0.0, 2.24, 29.55], [5.57, 5.48, 29.36], [5.55, 1.74, 29.36], [1.86, 1.74, 29.36], [1.84, 5.48, 29.36], [3.7, 1.22, 29.1], [2.26, 3.61, 29.01], [5.14, 3.61, 29.01], [0.0, 5.19, 28.84], [0.0, 7.27, 27.65], [0.0, 3.38, 27.54], [2.16, 5.85, 27.44], [5.25, 5.85, 27.44], [1.59, 1.5, 27.39], [5.82, 1.5, 27.39], [3.7, 3.89, 27.36], [3.7, 7.5, 27.25], [3.7, 2.32, 25.64], [1.42, 3.7, 25.75], [5.98, 3.7, 25.76], [0.0, 6.05, 25.69], [5.55, 1.8, 25.42], [5.56, 5.62, 25.47], [1.85, 5.62, 25.47], [1.86, 1.8, 25.42], [3.7, 5.1, 25.46], [2.29, 7.47, 25.29], [5.11, 7.47, 25.29], [0.0, 1.57, 25.17]], "relaxed_positions_A": [[1.85, 6.31, 7.63], [3.71, 4.12, 7.53], [3.7, 0.26, 7.69], [1.85, 1.93, 7.88], [0.0, 0.55, 10.03], [1.85, 5.88, 10.29], [1.85, 2.17, 10.23], [3.7, 3.74, 10.47], [1.85, 2.35, 12.71], [3.7, 0.19, 12.9], [3.7, 3.94, 12.9], [1.85, 5.54, 13.1], [0.0, 4.18, 15.34], [1.85, 2.02, 15.54], [1.85, 5.77, 15.54], [3.7, 7.37, 15.73], [1.85, 6.01, 17.98], [3.7, 3.85, 18.17], [3.7, 0.1, 18.17], [1.85, 1.69, 18.37], [0.0, 0.32, 20.6], [1.82, 5.64, 20.78], [1.85, 1.89, 20.82], [3.7, 3.5, 20.99], [1.93, 2.13, 23.29], [0.0, 7.37, 23.38], [7.41, 3.72, 23.49], [1.79, 5.26, 23.45], [5.55, 6.31, 7.63], [0.0, 4.12, 7.53], [7.41, 0.26, 7.69], [5.55, 1.93, 7.88], [3.71, 0.55, 10.03], [5.56, 5.88, 10.29], [5.55, 2.17, 10.23], [7.41, 3.74, 10.47], [5.55, 2.35, 12.71], [7.41, 0.19, 12.9], [7.41, 3.94, 12.9], [5.55, 5.54, 13.1], [3.7, 4.18, 15.34], [5.55, 2.02, 15.54], [5.55, 5.77, 15.54], [7.41, 7.37, 15.73], [5.55, 6.01, 17.98], [7.41, 3.85, 18.17], [7.41, 0.1, 18.17], [5.55, 1.69, 18.37], [3.7, 0.32, 20.58], [5.6, 5.63, 20.78], [5.55, 1.89, 20.82], [0.0, 3.46, 21.07], [5.48, 2.13, 23.29], [3.7, 7.39, 23.26], [3.7, 3.78, 23.38], [5.62, 5.26, 23.45], [7.41, 6.84, 42.89], [7.4, 2.65, 42.82], [2.14, 5.37, 42.81], [5.26, 5.37, 42.81], [1.52, 1.0, 42.83], [5.88, 0.99, 42.83], [3.7, 3.65, 42.6], [3.71, 7.08, 42.59], [3.7, 1.7, 41.45], [1.45, 3.26, 41.24], [5.96, 3.25, 41.25], [7.41, 5.65, 41.06], [5.53, 1.37, 40.9], [5.56, 5.14, 40.87], [1.85, 5.14, 40.87], [1.88, 1.37, 40.9], [3.7, 4.63, 40.59], [2.28, 7.01, 40.53], [5.12, 7.01, 40.53], [7.4, 1.11, 40.44], [0.0, 3.13, 39.21], [0.0, 6.81, 39.09], [2.22, 1.79, 38.98], [5.19, 1.79, 38.98], [1.48, 4.83, 38.94], [5.92, 4.83, 38.94], [3.7, 7.34, 38.8], [3.7, 3.49, 38.68], [3.7, 5.51, 37.54], [1.45, 7.13, 37.41], [5.95, 7.13, 37.41], [0.0, 2.0, 37.28], [5.56, 5.25, 37.03], [5.56, 1.5, 37.03], [1.85, 1.5, 37.04], [1.85, 5.25, 37.04], [3.7, 0.99, 36.79], [2.25, 3.37, 36.66], [5.16, 3.37, 36.66], [0.0, 4.99, 36.53], [0.0, 7.01, 35.38], [0.0, 3.15, 35.27], [2.22, 5.68, 35.13], [5.19, 5.67, 35.13], [1.48, 1.2, 35.11], [5.92, 1.19, 35.11], [3.7, 3.71, 34.97], [3.7, 7.36, 34.87], [3.7, 1.88, 33.71], [1.45, 3.5, 33.58], [5.95, 3.5, 33.58], [0.0, 5.88, 33.46], [5.56, 1.62, 33.21], [5.56, 5.37, 33.21], [1.85, 5.37, 33.21], [1.85, 1.62, 33.21], [3.7, 4.86, 32.96], [2.25, 7.25, 32.84], [5.16, 7.24, 32.84], [0.0, 1.36, 32.7], [0.0, 3.38, 31.55], [0.0, 7.03, 31.45], [2.22, 2.05, 31.31], [5.19, 2.04, 31.31], [1.48, 5.07, 31.28], [5.92, 5.07, 31.28], [3.7, 0.08, 31.14], [3.7, 3.73, 31.04], [3.7, 5.77, 29.86], [1.44, 7.37, 29.72], [5.97, 7.37, 29.72], [0.0, 2.25, 29.59], [5.57, 5.49, 29.37], [5.55, 1.74, 29.37], [1.85, 1.74, 29.37], [1.84, 5.49, 29.37], [3.7, 1.22, 29.13], [2.27, 3.62, 29.04], [5.14, 3.62, 29.04], [0.0, 5.2, 28.87], [0.0, 7.28, 27.63], [0.0, 3.39, 27.54], [2.16, 5.87, 27.47], [5.25, 5.87, 27.47], [1.59, 1.5, 27.41], [5.82, 1.5, 27.41], [3.7, 3.9, 27.36], [3.7, 7.53, 27.23], [3.7, 2.32, 25.69], [1.44, 3.71, 25.78], [5.97, 3.71, 25.78], [0.0, 6.05, 25.71], [5.55, 1.81, 25.42], [5.56, 5.63, 25.48], [1.85, 5.63, 25.48], [1.86, 1.81, 25.42], [3.7, 5.12, 25.49], [2.3, 7.48, 25.32], [5.11, 7.48, 25.32], [0.0, 1.58, 25.22]], "largest_force_eV_per_A": 0.017}, "run_times": ["structure search with the learned potential PET-MAD and D3 (156 atoms): 316 s on 16 vCPUs (AMD EPYC).", "r²SCAN+rVV10 potentials and edges of a bulk crystal in our DFT code, 2 runs (4 to 20 atoms): 4 to 5 s each on 16 vCPUs (AMD EPYC).", "HSE06 band edges of a bulk crystal in our DFT code, 2 runs (4 to 20 atoms): 6 to 13 s each on 16 vCPUs (AMD EPYC).", "r²SCAN+rVV10 relaxation of a slab in our DFT code, 5 runs (56 to 156 atoms): 40 to 345 s each on 16 vCPUs (Intel Xeon).", "r²SCAN+rVV10 single point of a slab in our DFT code, 5 runs (56 to 156 atoms): 48 to 176 s each on 16 vCPUs (AMD EPYC, Intel Xeon)."]}